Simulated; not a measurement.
{"formula": "SrAgSi3", "space_group": "I4mm", "property": "plasma frequency and Fermi velocity", "method": {"name": "r²SCAN", "program": "The DFT code and BoltzTraP2 26.3.1", "known_error": "In our tests on 28 metals, its plasma frequencies missed the measured ones by 13% in the median and were mostly too high, most of all in the magnets Fe and FeSn, at 1.7 and 2.6 times the measured."}, "notes": ["BoltzTraP2 interpolated the bands from 525 irreducible k-points. The sums over the Fermi surface are at 300 K, without spin–orbit coupling. The plasma frequency is Drude's, unscreened. All electrons are taken to have one mean free path λ, which isn't calculated. Correlations that make electrons heavier are left out."], "structure": {"cell": {"a": 4.402, "c": 10.191}, "sites": [["Sr", "2a", 0, 0, 0], ["Ag", "2a", 0, 0, 0.3735], ["Si", "2a", 0, 0, 0.6249], ["Si", "4b", 0, 0.5, 0.2433]], "relaxed_in": "r²SCAN", "starting_structure": "a guess, made by putting other elements into a known structure and scaling its cell"}, "values": {"plasma_frequency_eV": 5.23, "rms_fermi_velocity_1e5_m_per_s": 9.29, "resistivity_times_mean_free_path_1e-16_ohm_m2": 18.4, "lowest_plasma_frequency_eV": 2.46, "highest_plasma_frequency_eV": 6.16, "resistivity_times_mean_free_path_along_best_axis_1e-16_ohm_m2": 13.8, "resistivity_times_mean_free_path_along_worst_axis_1e-16_ohm_m2": 54.1}, "ground_state": {"method": "r²SCAN", "program": "dft", "energy_above_hull_meV_per_atom": 137, "magnetic_order": "none"}, "notes_on_the_results": {"notes": ["The plasma frequency is 6.16 eV in the ab plane and 2.46 along c, with a root mean square of 5.23. On their own k-mesh, these sums have 0.24 states per eV and atom at the Fermi level.", "The resistivity times λ is 13.8 × 10⁻¹⁶ Ω m² in the ab plane and 54.1 along c, with a harmonic mean of 18.4."]}, "run_times": {"this_property": ["r²SCAN single point with band energies, 4 runs (5 atoms, 512 k-points): from 13 s (bands at 89 k-points) to 46 s (bands at 320 k-points) on 4 vCPUs (Intel Xeon), summing to 1.9 min.", "r²SCAN single point with band energies (5 atoms, 512 k-points, bands at 525 k-points): 10 s on 16 vCPUs (Intel Xeon).", "BoltzTraP2, band interpolation and Boltzmann transport, 3 runs (5 atoms, 5 bands): from 7 s (89 irreducible k-points) to 10 s (525 irreducible k-points) on 4 vCPUs (AMD EPYC), summing to 27 s.", "Together these used 12 vCPU-minutes."]}}